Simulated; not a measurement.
{"formula": "Sc8RhPt2", "space_group": "C2/m", "property": "plasma frequency and Fermi velocity", "method": {"name": "r²SCAN", "program": "The DFT code and BoltzTraP2 26.3.1", "known_error": "In our tests on 28 metals, its plasma frequencies missed the measured ones by 13% in the median and were mostly too high, most of all in the magnets Fe and FeSn, at 1.7 and 2.6 times the measured."}, "notes": ["BoltzTraP2 interpolated the bands from 2118 irreducible k-points. The sums over the Fermi surface are at 300 K, without spin–orbit coupling. The plasma frequency is Drude's, unscreened. All electrons are taken to have one mean free path λ, which isn't calculated. Correlations that make electrons heavier are left out."], "values": {"plasma_frequency_eV": 1.81, "rms_fermi_velocity_1e5_m_per_s": 1.75, "resistivity_times_mean_free_path_1e-16_ohm_m2": 29.1, "lowest_plasma_frequency_eV": 1.53, "highest_plasma_frequency_eV": 1.97, "resistivity_times_mean_free_path_along_best_axis_1e-16_ohm_m2": 26.2, "resistivity_times_mean_free_path_along_worst_axis_1e-16_ohm_m2": 36.4}, "structure": {"cell": {"a": 15.96, "b": 4.694, "c": 6.397, "beta": 109.41}, "sites": [["Sc", "4i", 0.0989, 0, 0.4461], ["Sc", "4i", 0.1654, 0, 0.9586], ["Sc", "4i", 0.3024, 0, 0.7066], ["Sc", "4i", 0.4716, 0, 0.2112], ["Pt", "4i", 0.3181, 0, 0.306], ["Rh", "2a", 0, 0, 0]], "relaxed_in": "r²SCAN", "starting_structure": "a guess, made by putting other elements into a known structure and scaling its cell"}, "ground_state": {"method": "r²SCAN", "program": "dft", "energy_above_hull_meV_per_atom": 3, "magnetic_order": "none"}, "notes_on_the_results": {"notes": ["The plasma frequency is 1.97 eV along b, 1.89 at 7° from c and 1.53 at 7° from the normal to the bc plane, with a root mean square of 1.81. On their own k-mesh, these sums have 0.84 states per eV and atom at the Fermi level.", "The resistivity times λ is 26.2 × 10⁻¹⁶ Ω m² at 13° from c, 26.7 along b and 36.4 at 13° from the normal to the bc plane, with a harmonic mean of 29.1."]}, "run_times": {"this_property": ["r²SCAN single point with band energies, 8 runs (11 atoms, 200 k-points): from 14 s (bands at 104 k-points) to 40 s (bands at 1,059 k-points) on 16 vCPUs (AMD EPYC), summing to 3.6 min.", "BoltzTraP2, band interpolation and Boltzmann transport, 4 runs (11 atoms): from 4 s (8 bands, 104 irreducible k-points) to 25 s (8 bands, 2,118 irreducible k-points) on 4 vCPUs (AMD EPYC), summing to 40 s.", "Together these used 60 vCPU-minutes."]}}